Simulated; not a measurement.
{"material": "F-43m ErAuSn(110) on F-43m CdTe(110)", "family": "junctions of semiconductors and insulators", "design": {"substrate": "CdTe", "film": "ErAuSn", "fit": 1}, "method": "One abrupt interface between two stoichiometric slabs in vacuum, at 0 K, with the film strained to the substrate. Indices are on the axes of each space group's standard setting. Each crystal was relaxed beforehand in r²SCAN+rVV10 in VASP. The learned potential PET-MAD ranked its faces and endings, and with D3 chose the arrangement, and but for magnetic metals and some other magnets set the film's thinning and inner displacements and each slab's far face, which DFT holds as they are. r²SCAN+rVV10 in our DFT code (PAW, 480 eV, dipole correction) relaxed up to 6 Å on each side of the interface, and the same atoms of each slab alone, for up to three pairs of endings. The values are those of the pair with the highest work of separation less the cost of its two cuts, which is the potential's less what the bare slabs gain in DFT. Band edges are those of the unstrained bulk crystals in HSE06, plus any spin–orbit shift from r²SCAN in VASP, lined up by the atoms' potentials in each slab's middle, and followed to the interface along any field there.", "check_against_measurements": {"summary": "The valence offsets were compared with published measurements on 103 pairs, whatever face was measured, and the conduction offsets on 40, many of them derived from measured gaps. They were 0.91 and 0.93 eV off (root mean square). Half of the valence offsets were within 0.38 eV, but 19 missed by over 1 eV, and the worst by 3.9 eV. Sorted afterwards, those with a face that is said to be made neutral by a partly filled plane, or with a warning of a field, did no better than predicting no change, and those with a gap of over 6 eV were about 1.2 eV off. The work and the dipole are unchecked. About a fifth of the library was added after this comparison: most of its magnets, ordered alloys and semimetals, every crystal of over 24 atoms, and those with Pr, Nd or a noble gas.", "properties": {"valence offset": {"bar": "missed, with a mean error in a change of 0.92 eV, against a bar of 0.35 and 1.76 for predicting no change", "least_change_taken_as_resolved": "0.95 eV"}, "conduction offset": {"bar": "missed, with a mean error in a change of 0.70 eV, against a bar of 0.35 and 1.42 for predicting no change", "least_change_taken_as_resolved": "0.95 eV"}}}, "known_limit": "Where our DFT code holds a lanthanide's 4f shell in the core, it uses pslibrary's PAW files with an added f projector. That projector was set by agreement with VASP, so a repeat in VASP isn't wholly independent. Our DFT code often warns that a k-mesh, which is shifted off Γ, lacks the crystal's symmetry. For 107 bulk crystals with that warning, the HSE06 gaps were within 0.1 eV of VASP's. Its effect on the slabs is untested.", "warnings": ["The 4f electrons of Er are held in the core, as for a trivalent atom, by pslibrary's PAW files with an added f projector that was set by agreement with VASP.", "Nothing tests how far the two crystals would react in time, or whether this interface could be grown. Other faces, endings or oxygen contents can give very different values."], "caution": "Some of these results are doubtful; see the notes after them.", "substrate": {"formula": "CdTe", "space_group": "F-43m", "lattice_lengths_A": [6.527, 6.527, 6.527], "face": "(110)", "cells_in_the_ending": 1, "outer_planes_before_relaxing": "CdTe, CdTe at 2.3 Å", "on_the_relaxed_bare_face": "each element's outermost atom lies at a depth of 0.0 Å for Te and 0.8 Å for Cd", "hse06_gap_eV": 1.29, "r2scan_rvv10_gap_without_spin_orbit_coupling_eV": 1.17, "spin_orbit_coupling_included": true, "bare_ionisation_energy_eV": 5.45, "bare_electron_affinity_eV": 4.16}, "film": {"formula": "ErAuSn", "space_group": "F-43m", "lattice_lengths_A": [6.618, 6.618, 6.618], "face": "(110)", "cells_in_the_ending": 1, "outer_planes_before_relaxing": "ErAuSn, ErAuSn at 2.3 Å", "on_the_relaxed_bare_face": "each element's outermost atom lies at a depth of 0.0 Å for Sn, 0.3 Å for Er and 0.3 Å for Au", "note": "The lattice lengths are the unstrained crystal's, and the bare levels the strained film's.", "hse06_gap_eV": 0.03, "r2scan_rvv10_gap_without_spin_orbit_coupling_eV": 0.1, "spin_orbit_coupling_included": true, "bare_ionisation_energy_eV": 3.95, "bare_electron_affinity_eV": 3.93}, "fit": "1 cell of ErAuSn(110) on 1 of CdTe(110), with [1-10] along [1-10], in 30.1 Å² and 50 atoms; the film is strained by −1.4% and −1.4% in the plane and +1.3% along its normal", "values": {"valence_offset_eV": 1.51, "conduction_offset_eV": 0.25, "work_of_separation_J_per_m2": 1.55, "shortest_distance_across_A": 2.76, "interface_dipole_eV": 0.02, "alignment": "a broken gap (type III), with the lower conduction edge in CdTe and the higher valence edge in ErAuSn"}, "standard_errors": {"valence_offset_eV": 0.2, "conduction_offset_eV": 0.2, "interface_dipole_eV": 0.2}, "definitions": {"valence_offset_eV": "The film's valence edge less the substrate's.", "conduction_offset_eV": "The film's conduction edge less the substrate's.", "work_of_separation_J_per_m2": "The energy to part the interface into two relaxed slabs, with the film still strained.", "shortest_distance_across_A": "The shortest distance between an atom of the substrate and one of the film.", "interface_dipole_eV": "How far joining raises the film's levels against the substrate's, from where a common vacuum level puts them.", "standard_errors": "Rough allowances for tied endings, a field in a slab, charge in r²SCAN's bands or a semimetal's gap on the k-mesh. They aren't statistical, and leave out the method's own error."}, "search": ["the learned potential PET-MAD, with D3's dispersion, relaxed 32 placings, and has a work of separation of 1.45 J/m² for this one", "CdTe ends, before relaxing and in one cell of its face, in CdTe, CdTe at 2.3 Å", "ErAuSn ends, before relaxing and in one cell of its face, in ErAuSn, ErAuSn at 2.3 Å", "the potential has no spin, and was given Y in place of Er"], "other_endings": [], "bonding": "shortest distance across 2.76 Å (Sn–Cd, the film's atom first); contacts within 1.17 times their covalent radii and 0.7 Å of both atoms' shortest: Sn–Cd 3.3 per nm² at 2.76 Å, Au–Te 3.3 per nm² at 2.94 Å, Er–Cd 3.3 per nm² at 3.12 Å, Er–Te 6.6 per nm² at 3.22–3.23 Å", "structure": {"cell_A": [[4.615, 0.0, 0.0], [0.0, 6.527, 0.0], [0.0, 0.0, 60.48]], "symbols": "Cd Te Cd Te Cd Te Cd Te Cd Te Cd Te Cd Te Cd Te Cd Te Cd Te Er Au Sn Er Au Sn Er Au Sn Er Au Sn Er Au Sn Er Au Sn Er Au Sn Er Au Sn Er Au Sn Er Au Sn", "substrate_atoms": 20, "positions_from_the_learned_potential_A": [[2.3, 3.73, 8.52], [4.61, 5.04, 7.71], [4.61, 6.46, 10.13], [2.3, 1.58, 10.26], [2.31, 3.26, 12.52], [0.0, 4.9, 12.52], [0.0, 6.53, 14.83], [2.31, 1.63, 14.83], [2.31, 3.26, 17.14], [0.0, 4.9, 17.14], [0.0, 0.0, 19.45], [2.31, 1.63, 19.45], [2.31, 3.26, 21.75], [0.0, 4.9, 21.75], [0.0, 0.0, 24.06], [2.31, 1.63, 24.06], [2.31, 3.17, 26.42], [4.61, 4.81, 26.3], [4.57, 6.14, 28.69], [2.3, 1.67, 28.82], [2.32, 4.99, 52.56], [0.01, 0.27, 52.59], [2.31, 1.84, 52.77], [0.01, 1.72, 50.2], [2.32, 3.38, 50.17], [0.01, 5.01, 50.18], [2.32, 5.01, 47.77], [0.01, 0.14, 47.77], [2.32, 1.78, 47.77], [0.01, 1.75, 45.4], [2.32, 3.4, 45.4], [0.01, 5.04, 45.4], [2.32, 5.01, 43.03], [0.01, 0.14, 43.03], [2.32, 1.78, 43.03], [0.01, 1.75, 40.66], [2.32, 3.4, 40.66], [0.01, 5.04, 40.66], [2.32, 5.01, 38.29], [0.01, 0.14, 38.29], [2.32, 1.78, 38.29], [0.01, 1.75, 35.92], [2.32, 3.4, 35.92], [0.01, 5.04, 35.92], [2.32, 5.0, 33.52], [0.01, 0.16, 33.52], [2.32, 1.76, 33.52], [0.01, 1.71, 31.06], [2.31, 3.49, 31.18], [0.01, 4.99, 31.19]], "relaxed_positions_A": [[2.3, 3.73, 8.52], [4.61, 5.04, 7.71], [4.61, 6.46, 10.13], [2.3, 1.58, 10.26], [2.31, 3.26, 12.52], [0.0, 4.9, 12.52], [0.0, 6.53, 14.83], [2.31, 1.63, 14.83], [2.31, 3.26, 17.14], [0.0, 4.9, 17.14], [0.0, 0.0, 19.45], [2.31, 1.63, 19.45], [2.31, 3.26, 21.75], [0.0, 4.9, 21.75], [0.0, 0.0, 24.06], [2.31, 1.63, 24.06], [2.31, 3.2, 26.43], [4.61, 4.84, 26.31], [4.6, 6.18, 28.71], [2.31, 1.71, 28.83], [2.31, 4.96, 52.5], [0.0, 0.24, 52.53], [2.31, 1.8, 52.71], [0.01, 1.68, 50.14], [2.31, 3.34, 50.1], [0.0, 4.98, 50.12], [2.31, 4.98, 47.71], [0.01, 0.11, 47.71], [2.31, 1.74, 47.71], [0.01, 1.71, 45.34], [2.31, 3.37, 45.34], [0.01, 5.01, 45.34], [2.31, 4.98, 42.97], [0.01, 0.11, 42.97], [2.31, 1.74, 42.97], [0.01, 1.71, 40.6], [2.31, 3.37, 40.6], [0.01, 5.01, 40.6], [2.31, 4.98, 38.23], [0.01, 0.11, 38.23], [2.31, 1.74, 38.23], [0.01, 1.71, 35.86], [2.31, 3.37, 35.86], [0.01, 5.01, 35.86], [2.31, 4.99, 33.5], [0.01, 0.12, 33.48], [2.31, 1.72, 33.5], [0.01, 1.68, 31.09], [2.31, 3.4, 31.24], [0.01, 4.95, 31.18]], "largest_force_eV_per_A": 0.009}, "notes_on_the_results": {"warnings": ["r²SCAN all but closes ErAuSn's gap, so its edges are less sure.", "In r²SCAN's narrower gaps the two crystals' bands overlap, so charge that passes between them may make the offsets too small."]}, "run_times": ["structure search with the learned potential PET-MAD and D3 (50 atoms): 68 s on 16 vCPUs (AMD EPYC).", "r²SCAN+rVV10 potentials and edges of a bulk crystal in our DFT code, 2 runs (2 to 3 atoms): 4 to 11 s each on 16 vCPUs (AMD EPYC).", "HSE06 band edges of a bulk crystal in our DFT code (2 atoms): 9 s on 16 vCPUs (AMD EPYC).", "HSE06 band edges of a bulk crystal in our DFT code (3 atoms): 78 s on 16 vCPUs (Intel Xeon).", "r²SCAN+rVV10 relaxation of a slab in our DFT code, 3 runs (20 to 50 atoms): 17 to 758 s each on 16 vCPUs (AMD EPYC, Intel Xeon).", "r²SCAN+rVV10 single point of a slab in our DFT code, 3 runs (20 to 50 atoms): 20 to 125 s each on 16 vCPUs (AMD EPYC, Intel Xeon)."]}